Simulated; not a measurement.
{"formula": "Fr2NaAlH6", "space_group": "Fm-3m", "property": "band gap", "method": {"name": "HSE06, without phonons or spin–orbit coupling, but for the values that name the coupling", "program": "dft", "known_error": "In our tests on 150 semiconductors to which it gave 1 to 4 eV, HSE06 missed the measured gap by 0.3 eV on average, and was up to about 1 eV too narrow in ionic ones."}, "notes": ["The change that spin–orbit coupling makes to the gap is from HSE06 made self-consistent with it.", "The remaining notes are on the crystal's structure and ground state.", "Nearly all the compounds of Fr from which the hull is built are copies of like elements' compounds, so a missing competing phase is likelier than usual."], "structure": {"cell": {"a": 8.753}, "sites": [["Fr", "8c", 0.25, 0.25, 0.25], ["Na", "4a", 0, 0, 0], ["Al", "4b", 0.5, 0.5, 0.5], ["H", "24e", 0.2948, 0, 0]], "relaxed_in": "r²SCAN", "starting_structure": "a guess, made by putting other elements into another crystal's structure, with its cell estimated from like compounds, by learned potentials and a fit to DFT's volumes"}, "values": {"band_gap_eV": 2.87, "gap_type": "indirect", "valence_top_at": "X", "conduction_bottom_at": "Γ", "least_direct_gap_eV": 3.23, "least_direct_gap_at": "Γ", "band_gap_with_spin_orbit_eV": 2.87, "least_direct_gap_with_spin_orbit_eV": 3.23}, "ground_state": {"method": "r²SCAN", "program": "dft", "energy_above_hull_meV_per_atom": 9, "band_gap_eV": 2.46, "band_gap_with_spin_orbit_eV": 2.47, "magnetic_order": "none"}, "run_times": {"this_property": ["HSE06 single point (10 atoms, 4×4×4 k-mesh): 8 s on 16 vCPUs (Intel Xeon).", "HSE06 single point with band energies (10 atoms, 3×3×3 k-mesh, bands at 1 k-point): 9 s on 16 vCPUs (Intel Xeon).", "HSE06+SOC single point with band energies (10 atoms, 3×3×3 k-mesh, bands at 1 k-point): 2.2 min on 32 vCPUs (Intel Xeon).", "Together these used 74 vCPU-minutes."]}}